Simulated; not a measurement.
{"material": "P6₃/mmc Cd(0001) on Ia-3 Gd₂O₃(110)", "family": "metals on semiconductors and insulators", "design": {"substrate": "Gd2O3", "film": "Cd", "fit": 1}, "method": "One abrupt interface between two stoichiometric slabs in vacuum, at 0 K, with the film strained to the substrate. Indices are on the axes of each space group's standard setting. Each crystal was relaxed beforehand in r²SCAN+rVV10 in VASP. The learned potential PET-MAD ranked its faces and endings, and with D3 chose the arrangement, and but for magnetic metals and some other magnets set the film's thinning and inner displacements and each slab's far face, which DFT holds as they are. r²SCAN+rVV10 in our DFT code (PAW, 480 eV, dipole correction) relaxed up to 6 Å on each side of the interface, and the same atoms of each slab alone, for up to three pairs of endings. The values are those of the pair with the highest work of separation less the cost of its two cuts, which is the potential's less what the bare slabs gain in DFT. Band edges are those of the unstrained bulk crystals in HSE06, plus any spin–orbit shift from r²SCAN in VASP, lined up by the atoms' potentials in each slab's middle, and followed to the interface along any field there.", "check_against_measurements": {"summary": "The barriers were compared with published measurements on 249 pairs, whatever face was measured and with a pair's two barriers related by its measured gap, and were 0.45 eV off for electrons and 0.53 for holes (root mean square), with the largest misses on wide gaps. Their differences between two substrates under one metal beat predicting none, though for electrons only narrowly without the gaps of over 5 eV, but those between two metals on one substrate didn't: they were 0.44 eV off against 0.38, though 70% of those measured at 0.2 eV or more had the right sign. The works were compared with those of 62 pairs, mostly from liquid drops on ceramics or glass and then raised by 28% (the median by which the solid metals' calculated surface energies exceed their liquids' measured surface tensions), and were 0.76 J/m² too high on average, most of all on nitrides, SiC and diamond, and their differences were worse than predicting none (1.04 against 0.54 J/m²). The dipole is unchecked. Where two metals' barriers were calculated to differ by 0.65 eV or more, the measured difference was typically a third of that, so a ranking of metals is the calculation's, and may not hold in real contacts. The 25 electron barriers that were calculated at 0.6 eV or less, with 1.5 eV or more for holes, were 0.5 eV too low on average. About a fifth of the library was added after this comparison: most of its magnets, ordered alloys and semimetals, every crystal of over 24 atoms, and those with Pr, Nd or a noble gas. Eleven electron barriers with those metals, seven of them Cr's, were then 0.77 eV off, or 0.43 without Cr on BN, which was 2.2 eV too low. Three more were stopped unfinished.", "properties": {"electron barrier": {"bar": "missed, with an error in a change of substrate of 0.63 eV, against a bar of 0.40 and 1.31 for predicting no change", "least_change_taken_as_resolved": "0.65 eV"}, "hole barrier": {"bar": "missed, with an error in a change of substrate of 0.80 eV, against a bar of 0.40 and 1.71 for predicting no change", "least_change_taken_as_resolved": "0.8 eV"}}, "failed": {"a barrier's change between two metals on one substrate": "an error of 0.44 eV, against a bar of 0.40 and 0.38 for predicting no change", "work of separation": "an error in a change of 1.04 J/m², against a bar of 0.45 and 0.54 for predicting no change"}}, "known_limit": "Against measurements of liquid metals on crystals with a gap, this method's works of separation did worse than predicting no change. They are those of ideal, clean faces, and can be many times the measured ones, above all on diamond, SiC and nitrides. Where our DFT code holds a lanthanide's 4f shell in the core, it uses pslibrary's PAW files with an added f projector. That projector was set by agreement with VASP, so a repeat in VASP isn't wholly independent.", "warnings": ["The 4f electrons of Gd are held in the core, as for a trivalent atom, by pslibrary's PAW files with an added f projector that was set by agreement with VASP.", "Only those faces of Gd₂O₃ that have small cells were tried, so it may have one of lower energy.", "Nothing tests how far the two crystals would react in time, or whether this interface could be grown. Other faces, endings or oxygen contents can give very different values."], "caution": "Some of these results are doubtful; see the notes after them.", "substrate": {"formula": "Gd2O3", "space_group": "Ia-3", "lattice_lengths_A": [10.717, 10.717, 10.717], "face": "(110)", "cells_in_the_ending": 1, "outer_planes_before_relaxing": "Gd₃O₃, GdO₃ at 0.4 Å, GdO₃ at 1.9 Å, Gd₃O₂ at 2.2 Å", "on_the_relaxed_bare_face": "each element's outermost atom lies at a depth of 0.0 Å for O and 0.0 Å for Gd", "hse06_gap_eV": 5.39, "r2scan_rvv10_gap_without_spin_orbit_coupling_eV": 4.34, "spin_orbit_coupling_included": true, "bare_ionisation_energy_eV": 5.69, "bare_electron_affinity_eV": 0.29}, "film": {"formula": "Cd", "space_group": "P6_3/mmc", "lattice_lengths_A": [2.981, 2.981, 5.549], "face": "(0001)", "cells_in_the_ending": 1, "outer_planes_before_relaxing": "Cd, Cd at 2.8 Å", "note": "The lattice lengths are the unstrained crystal's, and the bare levels the strained film's.", "bare_work_function_eV": 4.02}, "fit": "20 cells of Cd(0001) on 2 of Gd₂O₃(110), with [10-10] along [001], in 162.4 Å² and 300 atoms; the film is strained by +3.8% and +1.7% in the plane and −6.0% along its normal", "values": {"electron_barrier_eV": 2.05, "hole_barrier_eV": 3.35, "work_of_separation_J_per_m2": 0.78, "shortest_distance_across_A": 2.29, "interface_dipole_eV": 1.68}, "standard_errors": {"work_of_separation_J_per_m2": 0.01, "electron_barrier_eV": 0.01, "hole_barrier_eV": 0.01, "interface_dipole_eV": 0.11, "shortest_distance_across_A": 0.04}, "definitions": {"electron_barrier_eV": "The substrate's conduction edge less the Fermi level.", "hole_barrier_eV": "The Fermi level less the substrate's valence edge.", "work_of_separation_J_per_m2": "The energy to part the interface into two relaxed slabs, with the film still strained.", "shortest_distance_across_A": "The shortest distance between an atom of the substrate and one of the film.", "interface_dipole_eV": "How far joining raises the film's levels against the substrate's, from where a common vacuum level puts them.", "standard_errors": "Rough allowances for tied endings, a field in a slab, charge in r²SCAN's bands or a semimetal's gap on the k-mesh. They aren't statistical, and leave out the method's own error."}, "search": ["the learned potential PET-MAD, with D3's dispersion, relaxed 32 placings of 2 pairs of endings, and has a work of separation of 0.78 J/m² for this one", "Gd₂O₃ ends, before relaxing and in one cell of its face, in Gd₃O₃, GdO₃ at 0.4 Å, GdO₃ at 1.9 Å, Gd₃O₂ at 2.2 Å", "Cd ends, before relaxing and in one cell of its face, in Cd, Cd at 2.8 Å", "the potential has no spin, and was given Y in place of Gd"], "other_endings": ["in the same DFT with Gd₂O₃ ending in GdO₃, Gd₃O₂ at 0.4 Å, O at 0.6 Å, Gd₃O₃ at 2.1 Å, which ranks 0.03 J/m² behind: electron barrier 2.06 eV, hole barrier 3.33 eV, dipole +1.45 eV and work of separation 0.75 J/m², with a bare ionisation energy of 5.90 eV for Gd₂O₃ and Cd–O nearest across (its joined cell's furthest atom, of Cd, moved 1.53 Å; less sure, for a rearranged joined cell)", "another pair of endings ties with the first, in this ranking or in the potential's alone, so its values could have come first"], "bonding": "shortest distance across 2.29 Å (Cd–O, the film's atom first); contacts within 1.17 times their covalent radii and 0.7 Å of both atoms' shortest: Cd–O 4.3 per nm² at 2.29–2.43 Å, Cd–Gd 9.2 per nm² at 3.20–3.95 Å", "structure": {"cell_A": [[6.187, 8.75, 0.0], [-12.375, 8.75, 0.0], [0.0, 0.0, 44.8]], "symbols": "O Gd O O Gd Gd O O Gd O Gd O O O Gd Gd O O O Gd O Gd O O Gd Gd O O Gd O Gd O O O Gd Gd O O O Gd O Gd O O Gd Gd O O Gd O Gd O O O Gd Gd O O O Gd O Gd O O Gd Gd O O Gd O Gd O O O Gd Gd O O O Gd O Gd O O Gd Gd O O Gd O Gd O O O Gd Gd O O O Gd O Gd O O Gd Gd O O Gd O Gd O O O Gd Gd O O O Gd O Gd O O Gd Gd O O Gd O Gd O O O Gd Gd O O O Gd O Gd O O Gd Gd O O Gd O Gd O O O Gd Gd O O O Gd O Gd O O Gd Gd O O Gd O Gd O O O Gd Gd O O O Gd O Gd O O Gd Gd O O Gd O Gd O O O Gd Gd O O O Gd Cd Cd Cd Cd Cd Cd Cd Cd Cd Cd Cd Cd Cd Cd Cd Cd Cd Cd Cd Cd Cd Cd Cd Cd Cd Cd Cd Cd Cd Cd Cd Cd Cd Cd Cd Cd Cd Cd Cd Cd Cd Cd Cd Cd Cd Cd Cd Cd Cd Cd Cd Cd Cd Cd Cd Cd Cd Cd Cd Cd Cd Cd Cd Cd Cd Cd Cd Cd Cd Cd Cd Cd Cd Cd Cd Cd Cd Cd Cd Cd Cd Cd Cd Cd Cd Cd Cd Cd Cd Cd Cd Cd Cd Cd Cd Cd Cd Cd Cd Cd", "substrate_atoms": 200, "positions_from_the_learned_potential_A": [[0.88, 4.3, 7.22], [-8.03, 8.96, 7.42], [-8.52, 11.08, 7.28], [-5.66, 14.73, 7.45], [1.56, 2.26, 7.59], [4.66, 6.6, 7.61], [2.48, 7.08, 7.5], [-3.74, 10.77, 7.79], [-1.24, 4.23, 7.75], [-10.09, 8.77, 7.82], [1.75, 5.41, 8.91], [5.31, 7.93, 9.12], [-7.05, 9.6, 9.2], [-8.29, 14.04, 9.19], [-7.91, 11.79, 9.29], [-1.75, 7.35, 9.2], [-5.69, 12.17, 9.42], [2.13, 3.16, 9.49], [-0.47, 5.47, 9.43], [-4.81, 10.03, 9.52], [-0.74, 8.64, 10.83], [4.43, 6.73, 10.96], [2.1, 6.54, 10.91], [-0.47, 2.34, 11.09], [-1.54, 4.38, 11.17], [-7.74, 8.75, 11.18], [-5.71, 15.17, 11.23], [-8.28, 10.97, 11.41], [-10.62, 10.79, 11.4], [-5.44, 8.83, 11.49], [-1.35, 7.52, 12.77], [-5.7, 12.02, 12.84], [-8.27, 14.39, 12.86], [-0.49, 5.32, 12.94], [1.74, 5.74, 13.01], [-4.45, 10.12, 13.01], [2.08, 3.5, 13.08], [0.86, 7.94, 13.16], [-11.52, 9.57, 13.18], [-7.93, 12.17, 13.25], [3.95, 8.74, 14.59], [-4.83, 13.26, 14.67], [-2.35, 6.8, 14.68], [-8.54, 10.62, 14.81], [-7.73, 15.31, 14.91], [1.55, 2.19, 14.91], [-0.74, 2.5, 15.0], [2.35, 6.32, 15.13], [1.74, 8.61, 15.14], [-7.04, 13.13, 15.22], [-4.45, 9.71, 16.56], [2.24, 3.55, 16.63], [-0.86, 5.19, 16.65], [-11.36, 9.63, 16.73], [-1.74, 7.38, 16.8], [-7.93, 11.76, 16.8], [0.49, 7.81, 16.87], [5.18, 7.49, 16.95], [-6.68, 9.86, 16.97], [1.35, 5.61, 17.04], [-6.93, 13.05, 18.37], [1.35, 2.32, 18.46], [-4.1, 10.89, 18.47], [2.6, 6.7, 18.6], [-7.73, 8.75, 18.69], [-1.55, 4.38, 18.69], [-8.79, 10.8, 18.79], [-2.08, 6.61, 18.92], [-7.54, 15.18, 18.93], [0.74, 4.45, 19.01], [-7.54, 11.91, 20.31], [0.47, 7.65, 20.38], [-11.36, 10.02, 20.43], [-6.67, 9.68, 20.48], [-4.46, 10.1, 20.51], [1.77, 5.75, 20.53], [5.19, 7.91, 20.61], [-5.33, 12.3, 20.7], [-8.41, 13.96, 20.7], [-1.76, 7.79, 20.75], [0.94, 4.35, 22.13], [-7.95, 8.85, 22.17], [-8.56, 11.1, 22.16], [-5.46, 15.02, 22.33], [-10.82, 10.92, 22.47], [4.62, 6.6, 22.47], [2.37, 6.9, 22.48], [-3.81, 10.69, 22.61], [-1.31, 4.28, 22.7], [-10.15, 8.73, 22.81], [1.84, 5.27, 23.95], [5.4, 8.05, 24.08], [-6.98, 9.54, 24.06], [-8.28, 13.85, 23.94], [-7.91, 11.75, 24.19], [-1.78, 7.38, 24.17], [-5.65, 12.06, 24.21], [2.19, 3.1, 24.43], [-0.35, 5.71, 24.32], [-4.89, 9.92, 24.32], [-2.22, 13.05, 7.22], [1.25, 8.96, 7.42], [0.76, 11.08, 7.28], [-2.57, 5.98, 7.45], [-1.53, 11.01, 7.59], [-4.62, 6.6, 7.61], [-6.8, 7.08, 7.5], [-0.64, 2.02, 7.79], [-4.33, 12.98, 7.75], [-0.81, 8.77, 7.82], [-7.53, 5.41, 8.91], [-3.97, 7.93, 9.12], [2.23, 9.6, 9.2], [-5.19, 5.29, 9.19], [1.38, 11.79, 9.29], [-4.84, 16.1, 9.2], [-2.6, 3.42, 9.42], [-0.96, 11.91, 9.49], [-3.56, 14.22, 9.43], [-1.72, 1.28, 9.52], [-10.02, 8.64, 10.83], [-4.85, 6.73, 10.96], [-7.18, 6.54, 10.91], [-3.56, 11.09, 11.09], [-4.63, 13.13, 11.17], [1.54, 8.75, 11.18], [-2.62, 6.42, 11.23], [1.0, 10.97, 11.41], [-1.34, 10.79, 11.4], [3.84, 8.83, 11.49], [-10.63, 7.52, 12.77], [-2.6, 3.27, 12.84], [-5.18, 5.64, 12.86], [-3.58, 14.07, 12.94], [-7.54, 5.74, 13.01], [-1.35, 1.37, 13.01], [-1.01, 12.25, 13.08], [-8.43, 7.94, 13.16], [-2.24, 9.57, 13.18], [-4.83, 3.42, 13.25], [-5.33, 8.74, 14.59], [-1.74, 4.51, 14.67], [-5.45, 15.55, 14.68], [0.74, 10.62, 14.81], [-4.64, 6.56, 14.91], [-1.55, 10.94, 14.91], [-3.83, 11.25, 15.0], [-6.93, 6.32, 15.13], [-7.54, 8.61, 15.14], [-3.95, 4.38, 15.22], [-1.35, 0.96, 16.56], [-0.86, 12.3, 16.63], [-3.95, 13.94, 16.65], [-2.08, 9.63, 16.73], [-4.83, 16.13, 16.8], [1.35, 11.76, 16.8], [-8.79, 7.81, 16.87], [-4.1, 7.49, 16.95], [2.6, 9.86, 16.97], [-7.93, 5.61, 17.04], [-3.83, 4.3, 18.37], [-1.74, 11.07, 18.46], [-1.01, 2.14, 18.47], [-6.68, 6.7, 18.6], [1.55, 8.75, 18.69], [-4.64, 13.13, 18.69], [0.49, 10.8, 18.79], [-5.18, 15.36, 18.92], [-4.45, 6.43, 18.93], [-2.35, 13.2, 19.01], [-4.43, 3.15, 20.3], [-8.82, 7.65, 20.39], [-2.1, 9.97, 20.37], [2.62, 9.71, 20.47], [-1.35, 1.38, 20.54], [-7.53, 5.75, 20.52], [-4.1, 7.87, 20.62], [-2.21, 3.59, 20.73], [-5.33, 5.19, 20.7], [-4.86, 16.56, 20.75], [-2.21, 13.09, 22.08], [1.34, 8.87, 22.17], [0.68, 11.14, 22.12], [-2.37, 6.26, 22.35], [-1.56, 10.91, 22.37], [-4.68, 6.54, 22.43], [-6.96, 6.85, 22.49], [-0.71, 2.02, 22.65], [-4.45, 13.0, 22.63], [-0.89, 8.75, 22.78], [-1.37, 13.99, 23.95], [-3.95, 7.94, 24.06], [2.3, 9.67, 23.96], [-5.28, 5.14, 24.03], [1.32, 11.71, 24.17], [-4.88, 16.1, 24.18], [-2.65, 3.42, 24.23], [-1.0, 11.79, 24.35], [-3.56, 14.31, 24.3], [4.34, 9.99, 24.33], [-2.45, 10.3, 37.58], [-3.49, 8.83, 34.9], [-2.45, 10.3, 32.33], [-3.5, 8.71, 29.8], [-1.85, 11.25, 26.37], [-5.24, 8.99, 37.58], [-6.27, 7.51, 34.9], [-5.23, 8.99, 32.33], [-6.31, 7.48, 29.58], [-4.36, 10.12, 27.43], [-5.55, 5.92, 37.58], [-0.4, 13.2, 34.9], [-5.54, 5.92, 32.33], [-0.47, 13.21, 29.86], [-4.92, 6.44, 25.92], [-2.14, 13.36, 37.58], [-3.18, 11.89, 34.9], [-2.14, 13.36, 32.33], [-3.2, 11.87, 29.68], [-7.63, 5.62, 27.29], [-4.93, 12.05, 37.58], [-5.96, 10.58, 34.9], [-4.92, 12.05, 32.33], [-5.95, 10.53, 29.86], [-4.47, 12.88, 26.06], [-7.71, 10.74, 37.58], [-8.75, 9.26, 34.9], [-7.71, 10.74, 32.33], [-8.69, 9.25, 29.74], [-7.47, 10.92, 27.41], [-8.02, 7.67, 37.58], [-2.87, 14.95, 34.9], [-8.02, 7.67, 32.33], [-2.94, 14.97, 29.76], [-7.36, 8.34, 26.15], [-4.62, 15.11, 37.58], [-5.65, 13.64, 34.9], [-4.61, 15.11, 32.33], [-5.68, 13.54, 29.7], [-4.78, 15.26, 27.47], [-7.4, 13.8, 37.58], [-8.44, 12.33, 34.9], [-7.4, 13.8, 32.33], [-8.47, 12.43, 29.77], [-7.47, 13.83, 26.95], [2.19, 3.74, 37.58], [1.15, 2.26, 34.9], [2.19, 3.74, 32.33], [1.24, 2.31, 29.67], [2.14, 3.45, 26.77], [-10.5, 9.42, 37.58], [-5.35, 16.7, 34.9], [-10.49, 9.42, 32.33], [-5.36, 16.8, 29.84], [-10.14, 9.22, 27.08], [5.28, 8.11, 37.58], [4.25, 6.64, 34.9], [5.28, 8.11, 32.33], [4.26, 6.67, 29.67], [5.14, 8.04, 26.83], [2.5, 6.8, 37.58], [1.46, 5.33, 34.9], [2.5, 6.8, 32.33], [1.43, 5.32, 29.66], [2.41, 6.81, 27.14], [-0.29, 5.49, 37.58], [-1.32, 4.01, 34.9], [-0.28, 5.49, 32.33], [-1.34, 4.12, 29.49], [-0.15, 5.51, 26.7], [-0.6, 2.42, 37.58], [4.55, 9.7, 34.9], [-0.59, 2.42, 32.33], [4.58, 9.71, 29.79], [-0.49, 2.2, 27.27], [2.81, 9.86, 37.58], [1.77, 8.39, 34.9], [2.81, 9.86, 32.33], [1.73, 8.4, 29.72], [2.67, 9.85, 27.25], [0.02, 8.55, 37.58], [-1.01, 7.08, 34.9], [0.03, 8.55, 32.33], [-0.96, 7.09, 29.8], [-0.18, 8.78, 27.07], [-2.76, 7.24, 37.58], [-3.8, 5.76, 34.9], [-2.76, 7.24, 32.33], [-3.92, 5.68, 29.63], [-2.64, 7.18, 27.39], [-3.07, 4.17, 37.58], [2.08, 11.45, 34.9], [-3.07, 4.17, 32.33], [2.19, 11.46, 29.88], [-2.7, 4.1, 26.5], [0.33, 11.61, 37.58], [-0.7, 10.14, 34.9], [0.33, 11.61, 32.33], [-0.75, 10.2, 29.66], [0.75, 12.13, 27.43]], "relaxed_positions_A": [[0.88, 4.3, 7.22], [-8.03, 8.96, 7.42], [-8.52, 11.08, 7.28], [-5.66, 14.73, 7.45], [1.56, 2.26, 7.59], [4.66, 6.6, 7.61], [2.48, 7.08, 7.5], [-3.74, 10.77, 7.79], [-1.24, 4.23, 7.75], [-10.09, 8.77, 7.82], [1.75, 5.41, 8.91], [5.31, 7.93, 9.12], [-7.05, 9.6, 9.2], [-8.29, 14.04, 9.19], [-7.91, 11.79, 9.29], [-1.75, 7.35, 9.2], [-5.69, 12.17, 9.42], [2.13, 3.16, 9.49], [-0.47, 5.47, 9.43], [-4.81, 10.03, 9.52], [-0.74, 8.64, 10.83], [4.43, 6.73, 10.96], [2.1, 6.54, 10.91], [-0.47, 2.34, 11.09], [-1.54, 4.38, 11.17], [-7.74, 8.75, 11.18], [-5.71, 15.17, 11.23], [-8.28, 10.97, 11.41], [-10.62, 10.79, 11.4], [-5.44, 8.83, 11.49], [-1.35, 7.52, 12.77], [-5.7, 12.02, 12.84], [-8.27, 14.39, 12.86], [-0.49, 5.32, 12.94], [1.74, 5.74, 13.01], [-4.45, 10.12, 13.01], [2.08, 3.5, 13.08], [0.86, 7.94, 13.16], [-11.52, 9.57, 13.18], [-7.93, 12.17, 13.25], [3.95, 8.74, 14.59], [-4.83, 13.26, 14.67], [-2.35, 6.8, 14.68], [-8.54, 10.62, 14.81], [-7.73, 15.31, 14.91], [1.55, 2.19, 14.91], [-0.74, 2.5, 15.0], [2.35, 6.32, 15.13], [1.74, 8.61, 15.14], [-7.04, 13.13, 15.22], [-4.45, 9.71, 16.56], [2.24, 3.55, 16.63], [-0.86, 5.19, 16.65], [-11.36, 9.63, 16.73], [-1.74, 7.38, 16.8], [-7.93, 11.76, 16.8], [0.49, 7.81, 16.87], [5.18, 7.49, 16.95], [-6.68, 9.86, 16.97], [1.35, 5.61, 17.04], [-6.93, 13.05, 18.37], [1.35, 2.32, 18.46], [-4.1, 10.89, 18.47], [2.6, 6.7, 18.6], [-7.73, 8.75, 18.69], [-1.55, 4.38, 18.69], [-8.79, 10.8, 18.79], [-2.08, 6.61, 18.92], [-7.54, 15.18, 18.93], [0.74, 4.45, 19.01], [-7.55, 11.9, 20.36], [0.47, 7.64, 20.41], [-11.35, 10.04, 20.48], [-6.68, 9.68, 20.52], [-4.46, 10.1, 20.56], [1.76, 5.74, 20.58], [5.19, 7.91, 20.63], [-5.33, 12.3, 20.74], [-8.42, 13.96, 20.73], [-1.76, 7.77, 20.81], [0.93, 4.36, 22.23], [-7.93, 8.85, 22.25], [-8.54, 11.12, 22.26], [-5.44, 15.03, 22.41], [-10.82, 10.93, 22.57], [4.63, 6.61, 22.53], [2.36, 6.89, 22.54], [-3.85, 10.66, 22.69], [-1.33, 4.28, 22.83], [-10.14, 8.73, 22.88], [1.84, 5.31, 24.08], [5.41, 8.06, 24.11], [-6.98, 9.51, 24.18], [-8.26, 13.85, 24.02], [-7.92, 11.73, 24.33], [-1.76, 7.41, 24.3], [-5.64, 12.06, 24.38], [2.17, 3.12, 24.56], [-0.38, 5.69, 24.47], [-4.9, 9.9, 24.49], [-2.22, 13.05, 7.22], [1.25, 8.96, 7.42], [0.76, 11.08, 7.28], [-2.57, 5.98, 7.45], [-1.53, 11.01, 7.59], [-4.62, 6.6, 7.61], [-6.8, 7.08, 7.5], [-0.64, 2.02, 7.79], [-4.33, 12.98, 7.75], [-0.81, 8.77, 7.82], [-7.53, 5.41, 8.91], [-3.97, 7.93, 9.12], [2.23, 9.6, 9.2], [-5.19, 5.29, 9.19], [1.38, 11.79, 9.29], [-4.84, 16.1, 9.2], [-2.6, 3.42, 9.42], [-0.96, 11.91, 9.49], [-3.56, 14.22, 9.43], [-1.72, 1.28, 9.52], [-10.02, 8.64, 10.83], [-4.85, 6.73, 10.96], [-7.18, 6.54, 10.91], [-3.56, 11.09, 11.09], [-4.63, 13.13, 11.17], [1.54, 8.75, 11.18], [-2.62, 6.42, 11.23], [1.0, 10.97, 11.41], [-1.34, 10.79, 11.4], [3.84, 8.83, 11.49], [-10.63, 7.52, 12.77], [-2.6, 3.27, 12.84], [-5.18, 5.64, 12.86], [-3.58, 14.07, 12.94], [-7.54, 5.74, 13.01], [-1.35, 1.37, 13.01], [-1.01, 12.25, 13.08], [-8.43, 7.94, 13.16], [-2.24, 9.57, 13.18], [-4.83, 3.42, 13.25], [-5.33, 8.74, 14.59], [-1.74, 4.51, 14.67], [-5.45, 15.55, 14.68], [0.74, 10.62, 14.81], [-4.64, 6.56, 14.91], [-1.55, 10.94, 14.91], [-3.83, 11.25, 15.0], [-6.93, 6.32, 15.13], [-7.54, 8.61, 15.14], [-3.95, 4.38, 15.22], [-1.35, 0.96, 16.56], [-0.86, 12.3, 16.63], [-3.95, 13.94, 16.65], [-2.08, 9.63, 16.73], [-4.83, 16.13, 16.8], [1.35, 11.76, 16.8], [-8.79, 7.81, 16.87], [-4.1, 7.49, 16.95], [2.6, 9.86, 16.97], [-7.93, 5.61, 17.04], [-3.83, 4.3, 18.37], [-1.74, 11.07, 18.46], [-1.01, 2.14, 18.47], [-6.68, 6.7, 18.6], [1.55, 8.75, 18.69], [-4.64, 13.13, 18.69], [0.49, 10.8, 18.79], [-5.18, 15.36, 18.92], [-4.45, 6.43, 18.93], [-2.35, 13.2, 19.01], [-4.42, 3.15, 20.35], [-8.81, 7.64, 20.42], [-2.09, 9.97, 20.41], [2.62, 9.71, 20.51], [-1.34, 1.4, 20.61], [-7.54, 5.74, 20.57], [-4.11, 7.86, 20.66], [-2.21, 3.61, 20.78], [-5.33, 5.19, 20.74], [-4.86, 16.56, 20.81], [-2.23, 13.1, 22.16], [1.36, 8.87, 22.23], [0.7, 11.16, 22.21], [-2.36, 6.28, 22.45], [-1.57, 10.92, 22.44], [-4.68, 6.53, 22.52], [-6.96, 6.84, 22.56], [-0.74, 2.01, 22.75], [-4.47, 12.98, 22.73], [-0.87, 8.75, 22.85], [-1.39, 13.99, 24.08], [-3.95, 7.9, 24.2], [2.32, 9.63, 24.07], [-5.28, 5.13, 24.18], [1.29, 11.67, 24.32], [-4.88, 16.12, 24.3], [-2.67, 3.43, 24.4], [-1.05, 11.77, 24.44], [-3.59, 14.29, 24.44], [4.36, 9.97, 24.52], [-2.37, 10.36, 37.84], [-3.41, 8.89, 35.15], [-2.37, 10.36, 32.58], [-3.44, 8.79, 30.02], [-1.86, 11.18, 26.5], [-5.16, 9.05, 37.84], [-6.2, 7.58, 35.15], [-5.16, 9.05, 32.58], [-6.24, 7.52, 29.89], [-4.39, 10.17, 27.63], [-5.47, 5.99, 37.84], [-0.32, 13.27, 35.15], [-5.47, 5.99, 32.58], [-0.35, 13.25, 30.08], [-4.95, 6.44, 26.07], [-2.07, 13.43, 37.84], [-3.1, 11.96, 35.15], [-2.06, 13.43, 32.58], [-3.14, 11.91, 29.97], [-7.68, 5.5, 27.47], [-4.85, 12.11, 37.84], [-5.89, 10.64, 35.15], [-4.85, 12.11, 32.58], [-5.91, 10.6, 30.09], [-4.48, 12.9, 26.2], [-7.63, 10.8, 37.84], [-8.67, 9.33, 35.15], [-7.63, 10.8, 32.58], [-8.64, 9.3, 29.98], [-7.46, 10.93, 27.59], [-7.94, 7.74, 37.84], [-2.79, 15.02, 35.15], [-7.94, 7.74, 32.58], [-2.82, 15.0, 30.02], [-7.4, 8.29, 26.36], [-4.54, 15.18, 37.84], [-5.58, 13.71, 35.15], [-4.54, 15.18, 32.58], [-5.59, 13.64, 30.0], [-4.58, 15.28, 27.65], [-7.32, 13.86, 37.84], [-8.36, 12.39, 35.15], [-7.32, 13.86, 32.58], [-8.37, 12.46, 30.02], [-7.36, 13.89, 27.15], [2.27, 3.8, 37.84], [1.23, 2.33, 35.15], [2.27, 3.8, 32.58], [1.31, 2.39, 29.91], [2.22, 3.58, 26.94], [-10.42, 9.49, 37.84], [-5.27, 16.77, 35.15], [-10.42, 9.49, 32.58], [-5.27, 16.85, 30.05], [-10.2, 9.35, 27.25], [5.36, 8.18, 37.84], [4.32, 6.7, 35.15], [5.36, 8.18, 32.58], [4.34, 6.71, 29.94], [5.27, 8.14, 27.27], [2.58, 6.86, 37.84], [1.54, 5.39, 35.15], [2.58, 6.86, 32.58], [1.52, 5.39, 29.96], [2.47, 6.85, 27.33], [-0.21, 5.55, 37.84], [-1.25, 4.08, 35.15], [-0.21, 5.55, 32.58], [-1.26, 4.15, 29.86], [-0.14, 5.52, 26.87], [-0.52, 2.49, 37.84], [4.63, 9.77, 35.15], [-0.52, 2.49, 32.58], [4.66, 9.79, 30.04], [-0.46, 2.39, 27.45], [2.88, 9.93, 37.84], [1.85, 8.45, 35.15], [2.89, 9.93, 32.58], [1.81, 8.46, 29.98], [2.79, 9.9, 27.51], [0.1, 8.61, 37.84], [-0.94, 7.14, 35.15], [0.1, 8.61, 32.58], [-0.9, 7.13, 29.99], [-0.09, 8.78, 27.24], [-2.68, 7.3, 37.84], [-3.72, 5.83, 35.15], [-2.68, 7.3, 32.58], [-3.79, 5.77, 29.99], [-2.65, 7.21, 27.58], [-2.99, 4.24, 37.84], [2.16, 11.52, 35.15], [-2.99, 4.24, 32.58], [2.22, 11.54, 30.1], [-2.76, 4.18, 26.65], [0.41, 11.68, 37.84], [-0.63, 10.2, 35.15], [0.41, 11.68, 32.58], [-0.69, 10.22, 29.92], [0.7, 12.04, 27.61]], "largest_force_eV_per_A": 0.017}, "notes_on_the_results": {"warnings": ["The joined cell has rearranged, moving an atom of Cd in Cd by 1.5 Å, and another search could end elsewhere."]}, "run_times": ["structure search with the learned potential PET-MAD and D3 (300 atoms): 506 s on 16 vCPUs (Intel Xeon).", "r²SCAN+rVV10 potentials and edges of a bulk crystal in our DFT code (40 atoms): 15 s on 16 vCPUs (AMD EPYC).", "HSE06 band edges of a bulk crystal in our DFT code (40 atoms): 206 s on 60 vCPUs (AMD EPYC).", "r²SCAN+rVV10 relaxation of a slab in our DFT code, 6 runs (300 atoms): 5,717 to 9,321 s each on 60 vCPUs (Intel Xeon).", "r²SCAN+rVV10 single point of a slab in our DFT code, 2 runs (300 atoms): 3,835 to 4,536 s each on 60 vCPUs (Intel Xeon).", "r²SCAN+rVV10 relaxation of a slab in our DFT code, 2 runs (200 atoms): 2,034 to 2,866 s each on 16 vCPUs (Intel Xeon).", "r²SCAN+rVV10 single point of a slab in our DFT code, 2 runs (200 atoms): 1,312 to 2,303 s each on 16 vCPUs (AMD EPYC, Intel Xeon).", "r²SCAN+rVV10 relaxation of a slab in our DFT code (100 atoms): 62 s on 16 vCPUs (AMD EPYC).", "r²SCAN+rVV10 single point of a slab in our DFT code (100 atoms): 91 s on 16 vCPUs (AMD EPYC)."]}